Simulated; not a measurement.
{"property": "segregation of a dopant, solute or vacancy to a planar fault", "host": "Ir", "host_structure": "fcc", "fault": "top of the slip by 1/6[1 1 -2] on (1 1 1)", "guest": "V on a site of Ir", "series": ["Guests on sites of Ir at the top of the slip by 1/6[1 1 -2] on (1 1 1) in fcc Ir"], "definition": "A segregation energy is that of the cell with the guest at a site, less that with it at the reference, 10.0 Å from the fault's middle. A negative one means that the fault binds the guest. The crystal has slipped by 0.58 of the vector, where its energy is highest, so a negative one lowers the barrier to slip.", "method": "r²SCAN, with plane waves and PAW, in a fixed periodic cell of 120 sites, in which the faults lie 22 Å apart and the guest 9.4 Å from its images. The learned potential PET-MAD, which knows no charge, relaxed 15 starts, with the guest or its neighbours pushed off each site. r²SCAN relaxed every atom, from each ideal site, keeping each start's symmetry, with each atomic plane's centre held sideways. The plane waves faded out smoothly about a cutoff of 570 eV, with Gaussian smearing of 0.2 eV, and energies are taken to zero width. It was relaxed on 4×4×1 k-points, and its energy is on 7×7×2. The DFT code's search for lower electronic states ran on each final structure, on the coarser mesh, and included magnetic ones. PBEsol and RPBE repeated the main sites as single points on r²SCAN's structures, at 360 and 360 eV. The structures were scaled by 0.996 for PBEsol and 1.011 for RPBE, which brings the pure host to that functional's own volume. There is no spin–orbit coupling, and no vibration or temperature. Neighbours are listed out to 3.32 Å, or to 1.22 times the nearest one's distance if that is more.", "known_errors": "These segregation energies haven't been checked against measurements. Wider or longer cells, or denser k-meshes, moved the energies of ten substitutional solutes in nonmagnetic elemental metals by 0.005 eV (5%) on average, and at most by 0.02. Larger cells weren't tried in compounds. A search with three times the starts and no symmetry changed one of 13 cases drawn at random, none of them an interstitial, by over 0.01 eV. That was Ni in TiN, by 0.06, which can leave its site in several directions. A metal's expansion is an estimate, corrected by the finer mesh's stress and a guessed stiffness, and can differ by 0.05 Å from its relaxed structure's.", "segregation_energy_on_the_site_nearest_the_fault's_middle_eV": {"r2SCAN": 0.098, "PBEsol": 0.097, "RPBE": 0.094}, "agreement": "The methods agree on the sign. They span 0.004, or 4% of their mean size.", "lowest_site_near_the_fault": {"height_ang": -3.37, "segregation_energy_eV": {"r2SCAN": -0.163, "PBEsol": -0.149, "RPBE": -0.144}}, "sites": [{"height_ang": -1.16, "segregation_energy_eV": {"r2SCAN": 0.098, "PBEsol": 0.097, "RPBE": 0.094}, "r2SCAN": {"without_the_guest": {"neighbours_ang": "2 Ir at 2.695, 3 Ir at 2.707, 6 Ir at 2.719, 1 Ir at 3.220", "bader_charge_e": -0.02}, "neighbours_ang": "2 Ir at 2.644, 2 Ir at 2.676, 2 Ir at 2.688, 2 Ir at 2.696, 3 Ir at 2.703, 1 Ir at 3.159", "move_off_the_site_ang": 0.04, "bader_charge_e": 1.39, "segregation_on_the_coarser_mesh_eV": 0.103}}, {"height_ang": -3.37, "segregation_energy_eV": {"r2SCAN": -0.163, "PBEsol": -0.149, "RPBE": -0.144}, "r2SCAN": {"without_the_guest": {"neighbours_ang": "3 Ir at 2.707, 9 Ir at 2.718", "bader_charge_e": 0.02}, "neighbours_ang": "2 Ir at 2.638, 1 Ir at 2.652, 2 Ir at 2.668, 4 Ir at 2.685, 2 Ir at 2.720, 1 Ir at 2.735", "move_off_the_site_ang": 0.05, "bader_charge_e": 1.4, "segregation_on_the_coarser_mesh_eV": -0.159}}, {"height_ang": -5.58, "segregation_energy_eV": {"r2SCAN": 0.019}, "r2SCAN": {"without_the_guest": {"neighbours_ang": "12 Ir at 2.718", "bader_charge_e": 0.0}, "neighbours_ang": "10 Ir at 2.683, 2 Ir at 2.688", "move_off_the_site_ang": 0.0, "bader_charge_e": 1.39, "segregation_on_the_coarser_mesh_eV": 0.028}}, {"height_ang": -7.8, "segregation_energy_eV": {"r2SCAN": 0.01}, "r2SCAN": {"without_the_guest": {"neighbours_ang": "12 Ir at 2.719", "bader_charge_e": 0.0}, "neighbours_ang": "5 Ir at 2.681, 4 Ir at 2.684, 3 Ir at 2.690", "move_off_the_site_ang": 0.0, "bader_charge_e": 1.39, "segregation_on_the_coarser_mesh_eV": 0.019}}, {"height_ang": -10.02, "role": "the reference", "stands_at_eV": 0.0, "r2SCAN": {"without_the_guest": {"neighbours_ang": "12 Ir at 2.719", "bader_charge_e": 0.0}, "neighbours_ang": "7 Ir at 2.683, 5 Ir at 2.686", "move_off_the_site_ang": 0.0, "bader_charge_e": 1.39}}], "change_in_the_fault's_energy_for_each_percent_of_those_sites_mJ_per_m2": {"about": "It's an estimate for dilute guests spread at random, with no segregation. One part sums the energies on the 6 atomic planes of Ir nearest the fault, and is uncertain by about 1.5, from the reference alone. The other is from the fault's own stress, as each per cent changes the lattice by −0.033%, taken as alike along all axes.", "r2SCAN": -2.3, "its_parts": {"from_the_sites": -2.3, "from_the_lattice": 0.0}}, "relaxation_volume_at_the_reference_from_the_cell's_pressure_r2SCAN_ang3": -1.4, "clean_fault_r2SCAN": {"energy_mJ_per_m2": 730, "expansion_along_the_normal_ang": 0.07, "volume_for_each_site_ang3": 14.26}, "perfect_crystal_r2SCAN": {"space_group": "Fm-3m (225)", "unstrained_cell_to_which_the_indices_refer": {"a_ang": 3.845, "b_ang": 3.845, "c_ang": 3.845, "alpha": 90.0, "beta": 90.0, "gamma": 90.0}, "bulk_modulus_at_fixed_shape_and_sites_GPa": 377}, "structures_r2SCAN": {"about": "The atoms are those nearest the guest, in Å from it, with z along the fault's normal.", "cell_ang": [[8.157, -4.709, 0.0], [0.0, 9.419, 0.0], [-0.571, 1.24, 22.269]], "at_a_height_of_-1.16_ang": ["V 0.000 0.000 0.000", "Ir 0.811 -1.104 2.262", "Ir -0.552 1.258 2.261", "Ir -1.327 -2.322 -0.049", "Ir -2.676 0.017 -0.049", "Ir 1.347 -0.763 -2.196", "Ir 0.010 1.553 -2.196", "Ir -1.329 -0.765 -2.215", "Ir 1.355 -2.331 -0.038", "Ir 2.702 0.011 -0.033", "Ir -1.345 2.343 -0.039", "Ir 1.357 2.339 -0.032", "Ir -1.909 -1.100 2.264", "Ir 2.151 1.243 2.287", "Ir 0.014 -3.130 -2.236", "Ir -2.706 1.581 -2.236", "Ir 2.727 1.577 -2.227", "Ir -0.563 -3.462 2.286", "Ir -3.282 1.247 2.286", "Ir 3.516 -1.104 2.285", "Ir 0.801 3.601 2.286", "Ir -0.558 -0.319 4.477", "Ir 2.152 -3.458 2.283", "Ir -1.921 3.596 2.283", "Ir -4.061 -2.343 -0.028", "Ir 0.012 -4.698 -0.034", "Ir -2.708 -3.124 -2.234", "Ir -4.066 2.362 -0.034", "Ir 0.013 -1.558 -4.447", "Ir -1.345 0.793 -4.447"], "at_the_reference": ["V 0.000 0.000 0.000", "Ir 1.340 2.322 0.001", "Ir 2.681 0.000 0.001", "Ir -1.341 -2.322 0.001", "Ir 1.341 -2.324 0.001", "Ir -2.683 0.000 0.000", "Ir -1.342 2.323 0.000", "Ir 1.341 -0.775 -2.193", "Ir -0.001 -1.551 2.193", "Ir -1.343 0.774 2.193", "Ir -1.343 -0.776 -2.193", "Ir -0.001 1.551 -2.193", "Ir 1.343 0.776 2.195", "Ir 2.718 1.569 -2.214", "Ir 0.000 -3.138 -2.213", "Ir 2.718 -1.569 2.215", "Ir -2.719 1.569 -2.214", "Ir -0.001 3.138 2.214", "Ir -2.719 -1.569 2.215", "Ir 1.357 0.783 -4.432", "Ir -0.001 -1.567 -4.433", "Ir -1.358 0.783 -4.433", "Ir -1.358 -0.784 4.434", "Ir -0.001 1.567 4.435", "Ir 1.356 -0.784 4.436", "Ir 4.075 -0.788 -2.216", "Ir 2.720 3.136 2.216", "Ir -2.721 -3.136 -2.216", "Ir -1.356 3.924 -2.215", "Ir 2.720 -3.137 -2.215"]}, "run_times": ["r²SCAN relaxation of the perfect crystal, in the DFT code (1 atoms): 14 s on 8 vCPUs (AMD EPYC).", "r²SCAN single points of the perfect crystal, in the DFT code (10 atoms): 239 s on 8 vCPUs (AMD EPYC).", "r²SCAN relaxations and single points along a slip, in the DFT code, 2 runs (10 atoms): 245 to 1,993 s each on 16 vCPUs (AMD EPYC).", "a search of a guest's sites and forms on the learned potential PET-MAD (120 atoms): 72 s on 16 vCPUs (AMD EPYC).", "r²SCAN runs of the wide cell without a guest, in the DFT code, 2 runs (120 atoms): 337 to 1,418 s each on 16 vCPUs (AMD EPYC).", "r²SCAN relaxation and single point of a guest at one site, in the DFT code (120 atoms): 124 s on one H100.", "r²SCAN relaxation and single point of a guest at one site, in the DFT code, 5 runs (120 atoms): 1,418 to 1,685 s each on 32 vCPUs (AMD EPYC).", "PBEsol search for the perfect crystal's volume, in the DFT code (1 atoms): 5 s on 8 vCPUs (AMD EPYC).", "PBEsol single points on r²SCAN's structures, in the DFT code, 3 runs (120 atoms): 904 to 945 s each on 16 vCPUs (AMD EPYC).", "RPBE search for the perfect crystal's volume, in the DFT code (1 atoms): 4 s on 8 vCPUs (AMD EPYC).", "RPBE single points on r²SCAN's structures, in the DFT code, 3 runs (120 atoms): 995 to 1,174 s each on 16 vCPUs (AMD EPYC)."]}